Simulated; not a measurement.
{"title": "Diffusion of In through hexagonal MoC, as an interstitial", "series": ["Guests in hexagonal MoC, between the sites", "In in conducting carbides, between the sites"], "method": "Plane-wave PAW DFT in our DFT code, in a neutral periodic cell of the ideal crystal, of fixed size, at 0 K, with no zero-point energy or spin–orbit coupling. The learned potential PET-OMat-S 1.0 proposed starting structures, and gives none of the values. r²SCAN relaxed them with quicker settings: a 2×2×2 k-mesh, a smearing of 0.2 eV, coarser grids, larger cores for a host's late metals, and plane waves that fade out around 390 eV. r²SCAN's energies are single points at those structures, on a 6×6×6 mesh (interpolated from a coarser one) with that cutoff at 450 eV and a search for lower electronic and magnetic states, and are extrapolated from a smearing of 0.1 eV to none. PBEsol, RPBE and optB86b-vdW gave single points on the coarse mesh, with spin only where r²SCAN has moments and with those structures stretched to each one's own lattice, and take r²SCAN's correction for the mesh.", "search": "The potential found 23 forms and tried 156 paths between them. r²SCAN then made 39 relaxations, screened the saddles that could matter by single points, and made 27 climbing-image elastic bands, from bent starts. No saddle's vibrations were calculated. The search lets the guest push out a host atom that stays near, but adds no other defect to the ideal crystal. This is diffusion through the perfect lattice, while in a real film grain boundaries are often much faster.", "definitions": "The migration barrier is the highest saddle of the lowest path found on which the guest can travel without end, over the defect's lowest form. The highest saddle over the guest's own element is the solution energy plus the barrier. The guest comes from body-centred tetragonal In. The host's formation energy takes its carbon from diamond. A relaxation volume is by how much the defect would swell the crystal at a fixed shape (which the bulk modulus also assumes), and directions are on the conventional cell's three axes.", "known_errors": "Interstitials' barriers in compounds haven't been checked against measurements. In tests, a final mesh 1.6 times as dense moved 9 barriers by 0.01 eV on average (0.4% of their size, and 0.03 eV at most), and 21 vacancies' formation energies by 0.03 eV on average (1.4% of their size, and 0.13 eV at most). Cells of twice the size moved 14 barriers by 0.09 eV on average (3.0% of their size, and 0.39 eV at most), and 12 vacancies' formation energies by 0.07 eV on average (2.3% of their size, and 0.29 eV at most). VASP in our DFT code's place moved 7 barriers by 0.01 eV on average (0.3% of their size, and 0.02 eV at most), and 4 vacancies' formation energies by 0.01 eV on average (0.3% of their size, and 0.02 eV at most). The search can miss a lower path or form. Of 53 routes that a test searched again, twice as hard and with other potentials, 4 ended with a saddle or a resting form over 0.1 eV lower, and 2 with one that much higher, by up to 23% of the barrier. ", "host": {"name": "hexagonal MoC", "structure": "WC type", "space_group": "P-6m2 (187)", "r²SCAN lattice constants, Å": [2.912, 2.912, 2.817], "r²SCAN bulk modulus, GPa": 365, "supercell": "128 sites, at least 11.27 Å from their images", "formation energy, eV per atom": {"r²SCAN": -0.21, "PBEsol": -0.23, "RPBE": -0.18, "optB86b-vdW": -0.23}, "r²SCAN mean Bader charges, e": {"Mo": 1.34, "C": -1.34}, "r²SCAN chemical potentials, in eV from the pure elements'": {"Mo-rich": {"Mo": 0.0, "C": -0.43}, "C-rich": {"Mo": -0.43, "C": 0.0}}}, "values": {"migration barrier, eV": {"r²SCAN": 2.1, "PBEsol": 2.36, "RPBE": 2.13, "optB86b-vdW": 2.2}, "solution energy, eV": {"r²SCAN": 12.16, "PBEsol": 11.84, "RPBE": 11.97, "optB86b-vdW": 11.88}, "highest saddle over the guest's own element, eV": {"r²SCAN": 14.26, "PBEsol": 14.2, "RPBE": 14.09, "optB86b-vdW": 14.08}, "directions": "That barrier is for travel within the (0 0 1) plane or any equivalent.", "migration barrier in all three dimensions (an upper bound), eV": {"r²SCAN": 3.71, "PBEsol": 4.25, "RPBE": 3.74, "optB86b-vdW": 3.96}, "with the guest never resting on a host atom's site": {"lowest such form over the lowest of all, eV": {"r²SCAN": 1.86, "PBEsol": 2.03, "RPBE": 1.85, "optB86b-vdW": 1.96}, "migration barrier from that form, eV": {"r²SCAN": 3.25, "PBEsol": 3.6, "RPBE": 3.26, "optB86b-vdW": 3.35}}, "agreement": "r²SCAN, PBEsol, RPBE and optB86b-vdW put the migration barrier from 2.10 to 2.36 eV, a spread of 12% of r²SCAN's value."}, "rates": {"about": "Each is log₁₀ of a rate in s⁻¹, as ν exp(−E/kT) with that functional's energy. ν is 5.6 THz, the frequency in a sine-shaped well of the limiting hop's r²SCAN height, length and mass. That leaves out the entropy and the number of equivalent hops, which can add two or more decades, and an error of 0.1 eV is 0.75 decades at 400 °C.", "one interstitial's passages over the highest saddle": {"100 °C": {"r²SCAN": -15.7, "PBEsol": -19.2, "RPBE": -16.0, "optB86b-vdW": -16.9}, "400 °C": {"r²SCAN": -3.0, "PBEsol": -5.0, "RPBE": -3.2, "optB86b-vdW": -3.7}, "800 °C": {"r²SCAN": 2.9, "PBEsol": 1.6, "RPBE": 2.8, "optB86b-vdW": 2.4}}}, "the lowest form, in r²SCAN": {"form": "The guest is on a site of C, 0.22 Å from its centre. An atom of C (2.1 Å from the guest) lies off the sites, 1.56 Å from an atom of C.", "guest's nearest atoms' distances, Å": {"C": [2.1], "Mo": [2.34, 2.34, 2.48, 2.48, 2.48, 2.48]}, "guest's Bader charge, e": 0.24, "guest's Bader volume, Å³": 12.5, "guest's moment, μB": 0.0, "relaxation volume, Å³": 22.5, "atoms around the guest (x y z from it, Å)": "C 1.82 -1.05 0.00; Mo -1.50 0.87 -1.58; Mo -1.50 0.87 1.58; Mo 0.19 -1.94 1.53; Mo 0.19 -1.94 -1.53; Mo 1.78 0.81 1.53; Mo 1.78 0.81 -1.53; C -2.79 -0.08 0.00; C -1.33 2.46 0.00; C 0.18 -0.10 2.84; C 0.18 -0.10 -2.84; C -1.25 -2.64 0.00; C 1.67 2.41 0.00; C 3.11 -0.17 0.00; C 1.70 -2.61 0.00"}, "the highest saddle, in r²SCAN": {"on a hop in which": "an atom of C moves 1.74 Å and the guest moves 1.58 Å", "guest's nearest atoms' distances, Å": {"C": [2.01, 2.02, 2.05], "Mo": [2.37, 2.37, 2.42, 2.42, 2.49, 2.49]}, "guest's Bader charge, e": 0.37, "guest's Bader volume, Å³": 11.4, "guest's moment, μB": 0.0, "relaxation volume, Å³": 25.8, "atoms around the guest (x y z from it, Å)": "C -0.22 -2.00 0.00; C 1.32 1.53 0.00; C -1.85 0.89 0.00; Mo 1.42 -1.07 -1.57; Mo 1.42 -1.07 1.57; Mo -0.22 1.87 1.52; Mo -0.22 1.87 -1.52; Mo -1.76 -0.96 1.48; Mo -1.76 -0.96 -1.48; C 1.29 0.81 2.83; C 1.29 0.81 -2.83; C 2.76 -1.76 0.00; C -0.19 -1.77 2.85; C -0.19 -1.77 -2.85; C -1.66 0.81 2.83; C -1.66 0.81 -2.83; C -0.22 3.45 0.00"}, "path": {"about": "Energies here are r²SCAN's with the quicker settings, over form A, which is the lowest with the final ones. These hops can be repeated without end, and each round advances the guest by 2.52 Å along [1 2 0] on average.", "forms": {"A": {"energy, eV": 0.0, "form": "The guest is on a site of C, 0.22 Å from its centre. An atom of C (2.1 Å from the guest) lies off the sites, 1.56 Å from an atom of C."}, "B": {"energy, eV": 1.99, "form": "The guest lies off the sites, 1.68 Å from the nearest."}}, "hops": [{"from": "A", "to": "B", "in which": "an atom of C moves 1.74 Å and the guest moves 1.58 Å", "top, eV": 2.06}, {"from": "B", "to": "A", "in which": "an atom of C moves 1.74 Å and the guest moves 1.58 Å", "top, eV": 2.06}]}, "run_times": ["r²SCAN relaxation of the perfect supercell, in our DFT code (128 atoms): 54 s on 16 vCPUs (AMD EPYC).", "r²SCAN single points at the full cutoff, on the fine mesh with a search for lower electronic states, and on the coarse mesh, in our DFT code (128 atoms): 450 s on 16 vCPUs (AMD EPYC).", "single points in PBEsol, RPBE, optB86b-vdW, in our DFT code (128 atoms): 96 s on 8 vCPUs (AMD EPYC).", "relaxations of a reference crystal or molecule in each functional, in our DFT code, 8 runs (1 to 8 atoms): 5 to 18 s each on 8 vCPUs (AMD EPYC).", "a search for forms and paths with the learned potential PET-OMat-S 1.0, which only proposes structures (129 atoms): 5,781 s on 8 vCPUs (AMD EPYC).", "a stretch of the search for the lowest path, which is many r²SCAN relaxations and elastic bands, in our DFT code (129 atoms): 814 s on one H100.", "r²SCAN single points at the full cutoff, on the fine mesh with a search for lower electronic states, and on the coarse mesh, in our DFT code, 5 runs (129 atoms): 29 to 37 s each on one H100.", "single points in PBEsol, RPBE, optB86b-vdW, in our DFT code (129 atoms): 30 s on one H100."]}